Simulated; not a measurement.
{"material": "I23 Bi₁₂SiO₂₀(100) on Pnma SrGd₂O₄(001)", "family": "junctions of semiconductors and insulators", "design": {"substrate": "SrGd2O4", "film": "Bi12SiO20", "fit": 1}, "method": "One abrupt interface between two stoichiometric slabs in vacuum, at 0 K, with the film strained to the substrate. Indices are on the axes of each space group's standard setting. Each crystal was relaxed beforehand in r²SCAN+rVV10 in VASP. The learned potential PET-MAD ranked its faces and endings, and with D3 chose the arrangement, and but for magnetic metals and some other magnets set the film's thinning and inner displacements and each slab's far face, which DFT holds as they are. r²SCAN+rVV10 in our DFT code (PAW, 480 eV, dipole correction) relaxed up to 6 Å on each side of the interface, and the same atoms of each slab alone, for up to three pairs of endings. The values are those of the pair with the highest work of separation less the cost of its two cuts, which is the potential's less what the bare slabs gain in DFT. Band edges are those of the unstrained bulk crystals in HSE06, plus any spin–orbit shift, lined up by the atoms' potentials in each slab's middle, and followed to the interface along any field there. The spin–orbit shifts of Bi₁₂SiO₂₀ are HSE06's own, on that build. They're how far the whole zone's edges move, against the mean potential, when the coupling is turned on. The spin–orbit shifts of SrGd₂O₄ are from r²SCAN in VASP.", "check_against_measurements": {"summary": "The valence offsets were compared with published measurements on 103 pairs, whatever face was measured, and the conduction offsets on 40, many of them derived from measured gaps. They were 0.91 and 0.93 eV off (root mean square). Half of the valence offsets were within 0.38 eV, but 19 missed by over 1 eV, and the worst by 3.9 eV. Sorted afterwards, those with a face that is said to be made neutral by a partly filled plane, or with a warning of a field, did no better than predicting no change, and those with a gap of over 6 eV were about 1.2 eV off. The work and the dipole are unchecked. About a fifth of the library was added after this comparison: most of its magnets, ordered alloys and semimetals, every crystal of over 24 atoms, and those with Pr, Nd or a noble gas.", "properties": {"valence offset": {"bar": "missed, with a mean error in a change of 0.92 eV, against a bar of 0.35 and 1.76 for predicting no change", "least_change_taken_as_resolved": "0.95 eV"}, "conduction offset": {"bar": "missed, with a mean error in a change of 0.70 eV, against a bar of 0.35 and 1.42 for predicting no change", "least_change_taken_as_resolved": "0.95 eV"}}}, "known_limit": "Where our DFT code holds a lanthanide's 4f shell in the core, it uses pslibrary's PAW files with an added f projector. That projector was set by agreement with VASP, so a repeat in VASP isn't wholly independent.", "warnings": ["The 4f electrons of Gd are held in the core, as for a trivalent atom, by pslibrary's PAW files with an added f projector that was set by agreement with VASP.", "Only those faces of SrGd₂O₄ that have small cells were tried, so it may have one of lower energy.", "Only those faces of Bi₁₂SiO₂₀ that have small cells were tried, so it may have one of lower energy.", "Nothing tests how far the two crystals would react in time, or whether this interface could be grown. Other faces, endings or oxygen contents can give very different values."], "caution": "Some of these results are doubtful; see the notes after them.", "substrate": {"formula": "SrGd2O4", "space_group": "Pnma", "lattice_lengths_A": [10.054, 3.45, 11.98], "face": "(001)", "cells_in_the_ending": 1, "outer_planes_before_relaxing": "O, O at 0.4 Å, Sr at 0.8 Å, Gd₂ at 1.3 Å", "on_the_relaxed_bare_face": "each element's outermost atom lies at a depth of 0.0 Å for O, 0.8 Å for Sr and 0.9 Å for Gd", "hse06_gap_eV": 5.09, "r2scan_rvv10_gap_without_spin_orbit_coupling_eV": 4.07, "spin_orbit_coupling_included": true, "bare_ionisation_energy_eV": 6.23, "bare_electron_affinity_eV": 1.14}, "film": {"formula": "Bi12SiO20", "space_group": "I23", "lattice_lengths_A": [10.07, 10.07, 10.07], "face": "(100)", "cells_in_the_ending": 1, "outer_planes_before_relaxing": "O₂, Bi₄SiO₄ at 1.0 Å, O₂ at 1.9 Å, O₂ at 2.3 Å", "on_the_relaxed_bare_face": "each element's outermost atom lies at a depth of 0.0 Å for O, 0.7 Å for Bi and 0.8 Å for Si", "note": "The lattice lengths are the unstrained crystal's, and the bare levels the strained film's.", "hse06_gap_eV": 3.2, "r2scan_rvv10_gap_without_spin_orbit_coupling_eV": 2.82, "spin_orbit_coupling_included": true, "bare_ionisation_energy_eV": 6.59, "bare_electron_affinity_eV": 3.39}, "fit": "1 cell of Bi₁₂SiO₂₀(100) on 3 of SrGd₂O₄(001), with [010] along [100], in 104.1 Å² and 300 atoms; the film is strained by +2.8% and −0.2% in the plane and −0.5% along its normal", "values": {"valence_offset_eV": 0.2, "conduction_offset_eV": -1.68, "work_of_separation_J_per_m2": 1.17, "shortest_distance_across_A": 2.25, "interface_dipole_eV": 0.56, "alignment": "straddling (type I), with the lower conduction edge in Bi₁₂SiO₂₀ and the higher valence edge in Bi₁₂SiO₂₀"}, "standard_errors": {}, "definitions": {"valence_offset_eV": "The film's valence edge less the substrate's.", "conduction_offset_eV": "The film's conduction edge less the substrate's.", "work_of_separation_J_per_m2": "The energy to part the interface into two relaxed slabs, with the film still strained.", "shortest_distance_across_A": "The shortest distance between an atom of the substrate and one of the film.", "interface_dipole_eV": "How far joining raises the film's levels against the substrate's, from where a common vacuum level puts them."}, "search": ["the learned potential PET-MAD, with D3's dispersion, relaxed 32 placings of 2 pairs of endings, and has a work of separation of 1.27 J/m² for this one", "SrGd₂O₄ ends, before relaxing and in one cell of its face, in O, O at 0.4 Å, Sr at 0.8 Å, Gd₂ at 1.3 Å", "Bi₁₂SiO₂₀ ends, before relaxing and in one cell of its face, in O₂, Bi₄SiO₄ at 1.0 Å, O₂ at 1.9 Å, O₂ at 2.3 Å", "Bi₁₂SiO₂₀ is chiral, and the search may have laid it in either hand", "the potential has no spin, and was given Y in place of Gd"], "other_endings": null, "bonding": "shortest distance across 2.25 Å (Bi–O, the film's atom first); contacts within 1.17 times their covalent radii and 0.7 Å of both atoms' shortest: Bi–O 3.8 per nm² at 2.25–2.49 Å, O–Gd 2.9 per nm² at 2.32–2.95 Å, O–Sr 4.8 per nm² at 2.47–2.76 Å, Si–Sr 1.0 per nm² at 3.16 Å", "structure": {"cell_A": [[0.0, 10.054, 0.0], [-10.351, 0.0, 0.0], [0.0, 0.0, 56.0]], "symbols": "O O Sr Gd Gd O O O O Gd Gd Sr O O O O Sr Gd Gd O O O O Gd Gd Sr O O O O Sr Gd Gd O O O O Gd Gd Sr O O O O Sr Gd Gd O O O O Gd Gd Sr O O O O Sr Gd Gd O O O O Gd Gd Sr O O O O Sr Gd Gd O O O O Gd Gd Sr O O O O Sr Gd Gd O O O O Gd Gd Sr O O O O Sr Gd Gd O O O O Gd Gd Sr O O O O Sr Gd Gd O O O O Gd Gd Sr O O O O Sr Gd Gd O O O O Gd Gd Sr O O O O Sr Gd Gd O O O O Gd Gd Sr O O O O Sr Gd Gd O O O O Gd Gd Sr O O O O Bi Bi Bi Bi O O O O O O O O Bi Bi Bi Bi O O O O Bi Bi O O Si O O Bi Bi O O O O Bi Bi Bi Bi O O O O O O O O Bi Bi Bi Bi O O O O Bi Bi O O Si O O Bi Bi O O O O Bi Bi Bi Bi O O O O O O O O Bi Bi Bi Bi O O O O Bi Bi O O Si O O Bi Bi O O O O Bi Bi Bi Bi O O O O O O O O Bi Bi Bi Bi O O O O Bi Bi O O Si O O Bi Bi O O", "substrate_atoms": 168, "positions_from_the_learned_potential_A": [[-6.04, 5.3, 6.51], [-4.31, 2.18, 7.14], [-6.04, 7.5, 7.27], [-4.31, 4.38, 7.44], [-6.04, 0.98, 7.64], [-4.31, 9.36, 7.74], [-4.31, 6.48, 8.76], [-6.04, 3.81, 9.12], [-6.04, 0.71, 9.77], [-4.31, 9.22, 10.16], [-6.04, 5.78, 10.2], [-4.31, 2.59, 10.54], [-6.04, 7.95, 10.97], [-4.31, 5.13, 11.41], [-4.31, 0.11, 12.2], [-6.04, 2.87, 12.65], [-4.31, 7.54, 13.01], [-6.04, 0.75, 13.45], [-4.31, 4.19, 13.47], [-6.04, 5.76, 13.85], [-6.04, 8.74, 14.58], [-4.31, 1.31, 15.02], [-4.31, 4.3, 15.75], [-6.04, 5.86, 16.13], [-4.31, 9.31, 16.15], [-6.04, 2.51, 16.59], [-4.31, 7.18, 16.95], [-6.04, 9.95, 17.4], [-6.04, 4.92, 18.19], [-4.31, 2.15, 18.64], [-6.04, 7.54, 19.0], [-4.31, 4.28, 19.44], [-6.04, 0.83, 19.46], [-4.31, 9.33, 19.84], [-4.31, 6.34, 20.57], [-6.04, 3.72, 21.01], [-6.04, 0.73, 21.74], [-4.31, 9.22, 22.12], [-6.04, 5.77, 22.14], [-4.31, 2.51, 22.58], [-6.04, 7.9, 22.94], [-4.31, 5.13, 23.39], [-4.32, 0.16, 24.1], [-6.01, 2.9, 24.64], [-4.29, 7.53, 25.14], [-6.05, 0.74, 25.34], [-4.28, 4.21, 25.45], [-6.0, 5.72, 25.83], [-6.16, 8.82, 26.41], [-4.32, 1.27, 26.9], [-4.3, 4.22, 27.9], [-5.95, 5.84, 28.02], [-4.33, 9.29, 28.04], [-6.02, 2.43, 28.4], [-4.26, 7.14, 27.96], [-6.16, 9.97, 29.13], [-2.59, 5.3, 6.51], [-0.86, 2.18, 7.14], [-2.59, 7.5, 7.27], [-0.86, 4.38, 7.44], [-2.59, 0.98, 7.64], [-0.86, 9.36, 7.74], [-0.86, 6.48, 8.76], [-2.59, 3.81, 9.12], [-2.59, 0.71, 9.77], [-0.86, 9.22, 10.16], [-2.59, 5.78, 10.2], [-0.86, 2.59, 10.54], [-2.59, 7.95, 10.97], [-0.86, 5.13, 11.41], [-0.86, 0.11, 12.2], [-2.59, 2.87, 12.65], [-0.86, 7.54, 13.01], [-2.59, 0.75, 13.45], [-0.86, 4.19, 13.47], [-2.59, 5.76, 13.85], [-2.59, 8.74, 14.58], [-0.86, 1.31, 15.02], [-0.86, 4.3, 15.75], [-2.59, 5.86, 16.13], [-0.86, 9.31, 16.15], [-2.59, 2.51, 16.59], [-0.86, 7.18, 16.95], [-2.59, 9.95, 17.4], [-2.59, 4.92, 18.19], [-0.86, 2.15, 18.64], [-2.59, 7.54, 19.0], [-0.86, 4.28, 19.44], [-2.59, 0.83, 19.46], [-0.86, 9.33, 19.84], [-0.86, 6.34, 20.57], [-2.59, 3.72, 21.01], [-2.59, 0.73, 21.74], [-0.86, 9.22, 22.12], [-2.59, 5.77, 22.14], [-0.86, 2.51, 22.58], [-2.59, 7.9, 22.94], [-0.86, 5.13, 23.39], [-0.88, 0.18, 24.07], [-2.6, 2.91, 24.6], [-0.88, 7.5, 25.0], [-2.6, 0.76, 25.34], [-0.88, 4.17, 25.44], [-2.58, 5.69, 25.86], [-2.54, 8.85, 26.37], [-0.87, 1.3, 26.87], [-0.92, 4.2, 27.7], [-2.55, 5.82, 28.15], [-0.94, 9.29, 27.94], [-2.61, 2.28, 28.62], [-0.76, 7.12, 28.39], [-2.6, 9.93, 29.14], [-9.49, 5.3, 6.51], [-7.76, 2.18, 7.14], [-9.49, 7.5, 7.27], [-7.76, 4.38, 7.44], [-9.49, 0.98, 7.64], [-7.76, 9.36, 7.74], [-7.76, 6.48, 8.76], [-9.49, 3.81, 9.12], [-9.49, 0.71, 9.77], [-7.76, 9.22, 10.16], [-9.49, 5.78, 10.2], [-7.76, 2.59, 10.54], [-9.49, 7.95, 10.97], [-7.76, 5.13, 11.41], [-7.76, 0.11, 12.2], [-9.49, 2.87, 12.65], [-7.76, 7.54, 13.01], [-9.49, 0.75, 13.45], [-7.76, 4.19, 13.47], [-9.49, 5.76, 13.85], [-9.49, 8.74, 14.58], [-7.76, 1.31, 15.02], [-7.76, 4.3, 15.75], [-9.49, 5.86, 16.13], [-7.76, 9.31, 16.15], [-9.49, 2.51, 16.59], [-7.76, 7.18, 16.95], [-9.49, 9.95, 17.4], [-9.49, 4.92, 18.19], [-7.76, 2.15, 18.64], [-9.49, 7.54, 19.0], [-7.76, 4.28, 19.44], [-9.49, 0.83, 19.46], [-7.76, 9.33, 19.84], [-7.76, 6.34, 20.57], [-9.49, 3.72, 21.01], [-9.49, 0.73, 21.74], [-7.76, 9.22, 22.12], [-9.49, 5.77, 22.14], [-7.76, 2.51, 22.58], [-9.49, 7.9, 22.94], [-7.76, 5.13, 23.39], [-7.77, 0.17, 24.08], [-9.48, 2.89, 24.63], [-7.76, 7.51, 24.95], [-9.5, 0.73, 25.3], [-7.74, 4.18, 25.4], [-9.48, 5.69, 25.78], [-9.48, 8.79, 26.39], [-7.79, 1.29, 26.86], [-7.68, 4.28, 27.62], [-9.43, 5.77, 27.97], [-7.83, 9.26, 27.91], [-9.46, 2.49, 28.28], [-7.72, 7.09, 28.64], [-9.57, 0.08, 29.21], [-1.86, 8.86, 49.49], [-5.15, 8.87, 49.48], [-1.68, 3.58, 48.99], [-5.32, 4.12, 48.99], [-3.57, 0.46, 49.0], [-3.44, 7.23, 49.0], [-0.57, 1.77, 48.67], [-6.42, 5.93, 48.66], [-8.92, 7.55, 48.54], [-8.41, 0.16, 48.56], [-3.61, 5.12, 48.33], [-3.38, 2.57, 48.34], [-5.47, 0.82, 47.82], [-1.52, 6.88, 47.82], [-8.99, 1.96, 47.74], [-8.36, 5.75, 47.74], [-6.66, 9.03, 48.0], [-0.35, 8.72, 48.01], [-6.09, 3.66, 47.13], [-0.91, 4.03, 47.13], [-2.75, 9.94, 46.99], [-4.24, 7.8, 46.99], [-5.36, 1.92, 45.98], [-1.64, 5.77, 45.98], [-7.33, 6.38, 45.96], [-10.02, 1.3, 45.97], [-3.5, 8.87, 45.97], [-10.03, 6.41, 45.73], [-7.32, 1.28, 45.73], [-1.63, 2.08, 45.74], [-5.37, 5.61, 45.74], [-2.44, 8.07, 45.02], [-4.56, 9.68, 45.02], [-6.13, 4.0, 44.51], [-0.86, 3.68, 44.51], [-6.79, 8.7, 44.12], [-0.2, 9.04, 44.12], [-8.84, 5.6, 44.05], [-8.5, 2.08, 44.05], [-5.53, 6.88, 43.89], [-1.46, 0.8, 43.89], [-3.65, 2.5, 43.4], [-3.34, 5.18, 43.4], [-8.83, 0.15, 43.34], [-8.52, 7.53, 43.34], [-0.35, 5.83, 42.85], [-6.64, 1.86, 42.85], [-3.66, 7.11, 42.69], [-3.33, 0.57, 42.69], [-1.62, 4.01, 42.62], [-5.38, 3.67, 42.62], [-0.92, 8.74, 42.19], [-6.07, 9.0, 42.19], [-7.71, 4.79, 41.82], [-9.63, 2.89, 41.82], [-0.16, 7.03, 40.99], [-6.83, 0.65, 40.99], [-2.11, 1.36, 40.99], [-4.88, 6.32, 40.99], [-8.67, 3.84, 40.86], [-4.88, 1.36, 40.74], [-2.12, 6.32, 40.74], [-6.83, 7.03, 40.74], [-0.16, 0.65, 40.74], [-7.71, 2.89, 39.91], [-9.63, 4.79, 39.91], [-0.92, 9.0, 39.54], [-6.07, 8.74, 39.54], [-1.62, 3.67, 39.11], [-5.37, 4.01, 39.11], [-3.66, 0.57, 39.04], [-3.33, 7.11, 39.04], [-0.35, 1.86, 38.88], [-6.64, 5.83, 38.88], [-8.83, 7.53, 38.39], [-8.52, 0.15, 38.39], [-3.65, 5.18, 38.33], [-3.34, 2.5, 38.33], [-5.53, 0.8, 37.84], [-1.46, 6.88, 37.84], [-8.84, 2.08, 37.68], [-8.5, 5.6, 37.68], [-6.79, 9.04, 37.61], [-0.2, 8.7, 37.61], [-6.1, 3.71, 37.18], [-0.89, 3.97, 37.18], [-2.54, 9.82, 36.81], [-4.46, 7.92, 36.81], [-5.33, 2.01, 35.98], [-1.66, 5.68, 35.98], [-7.29, 6.39, 35.98], [-10.05, 1.29, 35.98], [-3.5, 8.87, 35.85], [-10.05, 6.39, 35.73], [-7.29, 1.29, 35.73], [-1.66, 2.01, 35.73], [-5.33, 5.68, 35.73], [-2.47, 8.01, 34.89], [-4.53, 9.75, 34.91], [-6.04, 4.01, 34.53], [-1.02, 3.75, 34.53], [-6.55, 8.73, 34.18], [-0.46, 9.03, 34.11], [-8.87, 5.62, 34.07], [-8.49, 2.13, 34.14], [-5.46, 6.93, 33.87], [-1.51, 0.79, 33.82], [-3.59, 2.56, 33.23], [-3.49, 5.2, 33.14], [-8.99, 0.27, 33.3], [-8.27, 7.45, 33.25], [-0.4, 5.94, 32.87], [-6.58, 1.86, 33.05], [-3.85, 7.03, 32.2], [-3.32, 0.78, 32.13], [-1.7, 4.03, 32.55], [-5.34, 3.68, 32.54], [-0.94, 8.83, 32.0], [-5.99, 8.95, 32.13], [-7.78, 5.04, 31.8], [-9.55, 3.02, 32.02], [-0.4, 6.91, 30.93], [-6.81, 0.74, 31.14], [-1.83, 1.84, 31.01], [-5.36, 6.3, 30.81], [-8.65, 3.91, 30.99], [-4.92, 1.73, 30.8], [-2.3, 6.13, 30.6], [-7.26, 7.14, 31.14], [-10.28, 0.74, 31.29], [-7.71, 2.86, 30.16], [-9.64, 4.68, 29.96]], "relaxed_positions_A": [[-6.04, 5.3, 6.51], [-4.31, 2.18, 7.14], [-6.04, 7.5, 7.27], [-4.31, 4.38, 7.44], [-6.04, 0.98, 7.64], [-4.31, 9.36, 7.74], [-4.31, 6.48, 8.76], [-6.04, 3.81, 9.12], [-6.04, 0.71, 9.77], [-4.31, 9.22, 10.16], [-6.04, 5.78, 10.2], [-4.31, 2.59, 10.54], [-6.04, 7.95, 10.97], [-4.31, 5.13, 11.41], [-4.31, 0.11, 12.2], [-6.04, 2.87, 12.65], [-4.31, 7.54, 13.01], [-6.04, 0.75, 13.45], [-4.31, 4.19, 13.47], [-6.04, 5.76, 13.85], [-6.04, 8.74, 14.58], [-4.31, 1.31, 15.02], [-4.31, 4.3, 15.75], [-6.04, 5.86, 16.13], [-4.31, 9.31, 16.15], [-6.04, 2.51, 16.59], [-4.31, 7.18, 16.95], [-6.04, 9.95, 17.4], [-6.04, 4.92, 18.19], [-4.31, 2.15, 18.64], [-6.04, 7.54, 19.0], [-4.31, 4.28, 19.44], [-6.04, 0.83, 19.46], [-4.31, 9.33, 19.84], [-4.31, 6.34, 20.57], [-6.04, 3.72, 21.01], [-6.04, 0.73, 21.74], [-4.31, 9.22, 22.12], [-6.04, 5.77, 22.14], [-4.31, 2.51, 22.58], [-6.04, 7.9, 22.94], [-4.31, 5.13, 23.39], [-4.33, 0.13, 24.16], [-6.0, 2.9, 24.63], [-4.29, 7.55, 25.15], [-6.05, 0.75, 25.38], [-4.28, 4.21, 25.48], [-6.01, 5.75, 25.87], [-6.18, 8.8, 26.5], [-4.32, 1.31, 26.97], [-4.3, 4.23, 27.97], [-5.95, 5.86, 28.08], [-4.34, 9.32, 28.13], [-6.04, 2.45, 28.48], [-4.25, 7.16, 28.02], [-6.17, 10.02, 29.24], [-2.59, 5.3, 6.51], [-0.86, 2.18, 7.14], [-2.59, 7.5, 7.27], [-0.86, 4.38, 7.44], [-2.59, 0.98, 7.64], [-0.86, 9.36, 7.74], [-0.86, 6.48, 8.76], [-2.59, 3.81, 9.12], [-2.59, 0.71, 9.77], [-0.86, 9.22, 10.16], [-2.59, 5.78, 10.2], [-0.86, 2.59, 10.54], [-2.59, 7.95, 10.97], [-0.86, 5.13, 11.41], [-0.86, 0.11, 12.2], [-2.59, 2.87, 12.65], [-0.86, 7.54, 13.01], [-2.59, 0.75, 13.45], [-0.86, 4.19, 13.47], [-2.59, 5.76, 13.85], [-2.59, 8.74, 14.58], [-0.86, 1.31, 15.02], [-0.86, 4.3, 15.75], [-2.59, 5.86, 16.13], [-0.86, 9.31, 16.15], [-2.59, 2.51, 16.59], [-0.86, 7.18, 16.95], [-2.59, 9.95, 17.4], [-2.59, 4.92, 18.19], [-0.86, 2.15, 18.64], [-2.59, 7.54, 19.0], [-0.86, 4.28, 19.44], [-2.59, 0.83, 19.46], [-0.86, 9.33, 19.84], [-0.86, 6.34, 20.57], [-2.59, 3.72, 21.01], [-2.59, 0.73, 21.74], [-0.86, 9.22, 22.12], [-2.59, 5.77, 22.14], [-0.86, 2.51, 22.58], [-2.59, 7.9, 22.94], [-0.86, 5.13, 23.39], [-0.88, 0.17, 24.12], [-2.6, 2.92, 24.59], [-0.88, 7.51, 24.99], [-2.6, 0.78, 25.38], [-0.88, 4.18, 25.47], [-2.57, 5.73, 25.92], [-2.54, 8.86, 26.45], [-0.88, 1.35, 26.94], [-0.89, 4.24, 27.76], [-2.55, 5.83, 28.25], [-0.95, 9.32, 28.03], [-2.61, 2.32, 28.67], [-0.76, 7.16, 28.59], [-2.61, 9.98, 29.26], [-9.49, 5.3, 6.51], [-7.76, 2.18, 7.14], [-9.49, 7.5, 7.27], [-7.76, 4.38, 7.44], [-9.49, 0.98, 7.64], [-7.76, 9.36, 7.74], [-7.76, 6.48, 8.76], [-9.49, 3.81, 9.12], [-9.49, 0.71, 9.77], [-7.76, 9.22, 10.16], [-9.49, 5.78, 10.2], [-7.76, 2.59, 10.54], [-9.49, 7.95, 10.97], [-7.76, 5.13, 11.41], [-7.76, 0.11, 12.2], [-9.49, 2.87, 12.65], [-7.76, 7.54, 13.01], [-9.49, 0.75, 13.45], [-7.76, 4.19, 13.47], [-9.49, 5.76, 13.85], [-9.49, 8.74, 14.58], [-7.76, 1.31, 15.02], [-7.76, 4.3, 15.75], [-9.49, 5.86, 16.13], [-7.76, 9.31, 16.15], [-9.49, 2.51, 16.59], [-7.76, 7.18, 16.95], [-9.49, 9.95, 17.4], [-9.49, 4.92, 18.19], [-7.76, 2.15, 18.64], [-9.49, 7.54, 19.0], [-7.76, 4.28, 19.44], [-9.49, 0.83, 19.46], [-7.76, 9.33, 19.84], [-7.76, 6.34, 20.57], [-9.49, 3.72, 21.01], [-9.49, 0.73, 21.74], [-7.76, 9.22, 22.12], [-9.49, 5.77, 22.14], [-7.76, 2.51, 22.58], [-9.49, 7.9, 22.94], [-7.76, 5.13, 23.39], [-7.77, 0.16, 24.13], [-9.48, 2.88, 24.62], [-7.76, 7.52, 24.94], [-9.51, 0.74, 25.35], [-7.74, 4.18, 25.42], [-9.48, 5.73, 25.81], [-9.49, 8.76, 26.47], [-7.8, 1.31, 26.94], [-7.69, 4.29, 27.68], [-9.43, 5.81, 28.02], [-7.85, 9.27, 28.0], [-9.46, 2.52, 28.36], [-7.72, 7.1, 28.83], [-9.58, 0.15, 29.33], [-1.84, 8.87, 49.57], [-5.13, 8.88, 49.56], [-1.66, 3.59, 49.07], [-5.31, 4.13, 49.07], [-3.56, 0.47, 49.08], [-3.42, 7.24, 49.08], [-0.56, 1.78, 48.75], [-6.41, 5.94, 48.74], [-8.91, 7.56, 48.63], [-8.4, 0.17, 48.65], [-3.6, 5.13, 48.42], [-3.37, 2.58, 48.42], [-5.46, 0.83, 47.91], [-1.51, 6.89, 47.9], [-8.98, 1.97, 47.82], [-8.34, 5.76, 47.82], [-6.65, 9.04, 48.08], [-0.33, 8.73, 48.09], [-6.08, 3.67, 47.21], [-0.89, 4.04, 47.21], [-2.74, 9.95, 47.07], [-4.23, 7.81, 47.07], [-5.34, 1.93, 46.06], [-1.62, 5.78, 46.06], [-7.31, 6.39, 46.04], [-10.01, 1.31, 46.05], [-3.48, 8.88, 46.05], [-10.01, 6.42, 45.81], [-7.31, 1.29, 45.81], [-1.61, 2.09, 45.82], [-5.36, 5.62, 45.82], [-2.42, 8.08, 45.1], [-4.54, 9.69, 45.11], [-6.12, 4.01, 44.59], [-0.84, 3.69, 44.59], [-6.78, 8.71, 44.2], [-0.18, 9.05, 44.2], [-8.83, 5.61, 44.13], [-8.49, 2.09, 44.13], [-5.52, 6.89, 43.97], [-1.45, 0.81, 43.97], [-3.64, 2.51, 43.48], [-3.33, 5.19, 43.48], [-8.81, 0.16, 43.42], [-8.5, 7.54, 43.42], [-0.34, 5.84, 42.93], [-6.62, 1.87, 42.93], [-3.65, 7.12, 42.77], [-3.31, 0.58, 42.77], [-1.6, 4.02, 42.7], [-5.36, 3.68, 42.7], [-0.91, 8.75, 42.28], [-6.06, 9.01, 42.27], [-7.7, 4.8, 41.9], [-9.62, 2.9, 41.9], [-0.14, 7.04, 41.07], [-6.82, 0.66, 41.07], [-2.1, 1.37, 41.07], [-4.86, 6.33, 41.07], [-8.66, 3.85, 40.95], [-4.86, 1.37, 40.82], [-2.1, 6.33, 40.82], [-6.82, 7.04, 40.82], [-0.14, 0.66, 40.82], [-7.7, 2.9, 39.99], [-9.62, 4.8, 39.99], [-0.91, 9.01, 39.62], [-6.06, 8.75, 39.62], [-1.6, 3.68, 39.19], [-5.36, 4.02, 39.19], [-3.65, 0.58, 39.12], [-3.31, 7.12, 39.12], [-0.34, 1.87, 38.96], [-6.62, 5.84, 38.96], [-8.81, 7.54, 38.47], [-8.5, 0.16, 38.47], [-3.64, 5.19, 38.41], [-3.33, 2.51, 38.41], [-5.52, 0.81, 37.92], [-1.45, 6.89, 37.92], [-8.83, 2.09, 37.76], [-8.49, 5.61, 37.76], [-6.78, 9.05, 37.69], [-0.19, 8.71, 37.69], [-6.08, 3.72, 37.26], [-0.88, 3.98, 37.26], [-2.52, 9.83, 36.89], [-4.44, 7.93, 36.89], [-5.32, 2.02, 36.06], [-1.64, 5.69, 36.06], [-7.28, 6.4, 36.06], [-10.04, 1.3, 36.06], [-3.48, 8.88, 35.93], [-10.04, 6.4, 35.81], [-7.28, 1.3, 35.81], [-1.64, 2.02, 35.81], [-5.32, 5.69, 35.81], [-2.46, 8.01, 34.97], [-4.52, 9.77, 35.01], [-6.01, 4.01, 34.63], [-1.02, 3.77, 34.62], [-6.55, 8.76, 34.27], [-0.43, 9.05, 34.18], [-8.86, 5.66, 34.14], [-8.48, 2.15, 34.23], [-5.46, 6.95, 33.96], [-1.47, 0.82, 33.91], [-3.58, 2.58, 33.3], [-3.48, 5.23, 33.27], [-8.96, 0.29, 33.39], [-8.3, 7.5, 33.35], [-0.41, 5.98, 33.0], [-6.56, 1.9, 33.14], [-3.82, 7.08, 32.34], [-3.32, 0.81, 32.17], [-1.7, 4.07, 32.65], [-5.32, 3.71, 32.64], [-0.92, 8.86, 32.09], [-5.94, 9.02, 32.25], [-7.76, 5.08, 31.85], [-9.51, 3.07, 32.14], [-0.38, 6.92, 31.03], [-6.81, 0.77, 31.24], [-1.83, 1.9, 31.08], [-5.31, 6.36, 30.92], [-8.64, 3.94, 31.07], [-4.92, 1.77, 30.89], [-2.28, 6.15, 30.75], [-7.21, 7.17, 31.21], [-10.29, 0.79, 31.39], [-7.71, 2.89, 30.24], [-9.66, 4.7, 30.05]], "largest_force_eV_per_A": 0.027}, "notes_on_the_results": {"warnings": ["The comparison with measurements had no search of the whole zone, and took every spin–orbit shift from r²SCAN, so it doesn't test how the edges of Bi₁₂SiO₂₀ are found here."], "why_null": "Values of other_endings that aren't known to be sound are left out."}, "run_times": ["structure search with the learned potential PET-MAD and D3 (300 atoms): 1,148 s on 16 vCPUs (AMD EPYC).", "r²SCAN+rVV10 potentials and edges of a bulk crystal in our DFT code (28 atoms): 7 s on 16 vCPUs (AMD EPYC).", "HSE06 band edges of a bulk crystal in our DFT code (28 atoms): 85 s on 60 vCPUs (AMD EPYC).", "r²SCAN+rVV10 potentials and edges of a bulk crystal in our DFT code (33 atoms): 11 s on 16 vCPUs (AMD EPYC).", "HSE06 band edges of a bulk crystal in our DFT code (33 atoms): 18 s on 60 vCPUs (AMD EPYC).", "r²SCAN+rVV10 relaxation of a slab in our DFT code, 5 runs (168 to 300 atoms): 1,116 to 11,066 s each on 16 vCPUs (AMD EPYC, Intel Xeon).", "r²SCAN+rVV10 single point of a slab in our DFT code, 3 runs (168 to 300 atoms): 515 to 3,477 s each on 16 vCPUs (Intel Xeon).", "r²SCAN+rVV10 relaxation of a slab in our DFT code, 2 runs (132 atoms): 214 to 288 s each on 16 vCPUs (Intel Xeon).", "r²SCAN+rVV10 single point of a slab in our DFT code, 2 runs (132 atoms): 46 to 102 s each on 16 vCPUs (AMD EPYC, Intel Xeon).", "HSE06 band edges of SrGd₂O₄, at listed points and over the zone, in our DFT code (28 atoms): 29 s on 16 vCPUs (AMD EPYC).", "HSE06 band edges of Bi₁₂SiO₂₀, at listed points and over the zone, in our DFT code (33 atoms): 38 s on 16 vCPUs (AMD EPYC).", "HSE06 band edges of Bi₁₂SiO₂₀ over the zone, without and with spin–orbit coupling, each started from r²SCAN, in our DFT code (33 atoms): 369 s on 16 vCPUs (Intel Xeon)."]}